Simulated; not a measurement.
{"reaction": "Rh(hfac)(CO)2 + SiH2Cl2 → RhH(SiHCl2)(hfac)(CO)2", "what": "Oxidative addition in the gas: the metal inserts into the Si–H bond of SiH2Cl2.", "abbreviations": {"hfac": "hexafluoroacetylacetonate, C5HO2F6"}, "about": "One reaction of two uncharged molecules in the gas. The first is a precursor for atomic layer or chemical vapour deposition, a fragment of one or the product of its earlier exchanges, and the other a co-reactant, etchant, by-product or radical that it may meet. Such reactions run where doses overlap, and are only analogues of those on a surface. The reaction was listed by rule, so the same pair may react faster in another way, and its molecules may never have been made. Each is taken as a monomer, though some, such as BH3 and many of Al's, dimerise. Formulas show which atoms are joined, and no multiple bonds.", "method": {"program": "PySCF 2.15.1, in Gaussian basis sets with density fitting. Elements beyond Kr have scalar-relativistic core potentials, and lighter ones no relativity.", "search": "The learned potential OrbMol-v2 searched each molecule's shapes, conformers and spins. It sought the path from random guesses with the bonds half made, and by drawing the free molecules together, and followed each saddle down on both sides. Isomers of one complex are taken to interconvert freely.", "structures": "The lowest few forms of each molecule and the lowest path's saddles were relaxed in ωB97X-D3(BJ), in def2-TZVP with def2-SVP on C and H. So were that path's intermediates, and the reactants' complex and the deepest one where the potential binds them by over 34 kJ/mol, in one whole spin. That functional also gave the harmonic vibrations (by finite differences), the dipoles, the Mayer bond orders and the Hirshfeld charges, whose free atoms are spherical, spin-restricted Hartree–Fock ones.", "energies": "Single points on those structures in def2-TZVPD, with no counterpoise correction. ωB97M-V is the main method, and each molecule has the spin that is lowest in it. Open shells are unrestricted, and so is a singlet saddle, pair's complex or molecule with a partly filled d shell, where ωB97X-D3(BJ) finds that lower. Those states were tested for stability only in that functional, from which the others start. The d⁰ molecules of Cr, Ru and Os were tested too, unless a doubt says otherwise, but are taken as open shells only where all four functionals prefer that by 8 kJ/mol or more, since exact exchange favours it. Other singlet molecules are restricted and untested. r²SCAN has no exact exchange, and usually puts barriers too low. Spin–orbit coupling is left out, but for the levels of free O, OH and halogen atoms, which are from separate first-order PBE0 runs in our DFT code.", "thermal_terms": "Ideal gases at 1 bar, of rigid rotors with unscaled harmonic vibrations, each in one conformer. The entropy of modes under about 100 cm⁻¹ is damped by Grimme's formula. All the methods share these terms.", "rates": "Transition-state theory from the free reactants over each saddle, with Eckart's tunnelling. That is in series with their meeting, as hard spheres 5 Å across, and with the products' parting, by detailed balance with such a meeting (or for a single product, with its falling apart at kT/h). They're forward rates, in the limit of high pressure, with any complex in a steady state. An error of 10 kJ/mol changes one eightfold at 300 °C. The shared entropies' error can be tenfold too, and isn't in the spread."}, "known_errors": ["Against measurements on small molecules, ωB97M-V missed three of our five marks. Its reaction enthalpies are off by 7 kJ/mol on average (8%) in 27 cases with no transition metal, which passed, and by 20 (24%) in 14 with one, which missed. Its 16 rates of abstraction are off threefold on average, which passed. Its 12 other rates are off twentyfold, and their changes between like cases by 106%, which missed. The worst are its only two of transition metals: Ti(NMe2)4 with NH3 is ten million times too slow, for no known reason, and Fe(CO)4 with H2, which changes spin, 20,000 times too fast. Its 20 activation energies are off by 7 kJ/mol (42%), which missed. In that order CCSD(T), which lacks that Ti case, is off by 6%, 16%, elevenfold, eightfold and 21%. Four more cases have no calculated rate. Nearly all the rates are of silanes and germanes, and none is of Mo, W, Ru, Rh or Ir, nor of an exchange between centres, a silylation, an addition to an oxo or a transfer of O.", "In 47 random cases with a rate, most of them small, a separate search from other random starts gave one over ten times higher in 1 (2%), by 300,000 times, and over ten times lower in 2.", "DFT refines only the potential's lowest saddle for a stage, unless that fails. "], "molecules": {"Rh(hfac)(CO)2": {"spin": "singlet", "charges_e": ["Rh +0.25"], "dipole_D": 1.22, "symmetry_number": 2}, "SiH2Cl2": {"spin": "singlet", "reacting_bonds": ["Si–H 1.47 Å, order 0.94"], "charges_e": ["Si +0.35"], "dipole_D": 1.23, "symmetry_number": 2}, "RhH(SiHCl2)(hfac)(CO)2": {"spin": "singlet", "reacting_bonds": ["Rh–Si 2.29 Å, order 0.98", "Rh–H 1.54 Å, order 0.90"], "charges_e": ["Rh +0.28"], "dipole_D": 0.51, "symmetry_number": 1}}, "the_parted_bond_in_the_product": "Si–H 2.60 Å, order 0.04", "reaction_enthalpy_at_298_K_kJ_mol": {"ωB97M-V": -16.1, "PW6B95-D3(BJ)": 0.5, "PBE0-D3(BJ)": -9.2, "r²SCAN-D4": -16.0, "range": "16.6 kJ/mol, 159% of their mean size", "signs": "too near zero to tell"}, "of_which_zero_point_kJ_mol": 1.9, "reaction_entropy_at_298_K_J_mol_K": -169.1, "ωB97M-V_reaction_free_energy_at_1_bar_kJ_mol": {"100 °C": 47.9, "200 °C": 66.0, "300 °C": 83.9, "400 °C": 101.8}, "paths": [{"whole_spin": "singlet", "tries": 160, "path": "The lowest found. A lower one may exist.", "stages": [{"saddle_between": "the reactants' complex and the product, by descents on the potential, whose saddle is like this one", "imaginary_mode_cm-1": "115i", "enthalpy_over_the_free_reactants_at_298_K_kJ_mol": {"ωB97M-V": 46.8, "PW6B95-D3(BJ)": 51.2, "PBE0-D3(BJ)": 42.9, "r²SCAN-D4": 38.3, "range": "12.9 kJ/mol, 29% of their mean size", "signs": "agree"}, "of_which_zero_point_kJ_mol": 0.8, "entropy_at_298_K_J_mol_K": -172.9, "parting": ["Si–H 1.58 Å, order 0.62"], "forming": ["Rh–Si 2.54 Å, order 0.50", "Rh–H 1.82 Å, order 0.36"], "charge_on_the_first_reactants_atoms_e": 0.07, "structure_Å": "Rh 0.00 0.00 0.00; C -0.09 0.31 -1.85; O -0.13 0.47 -2.97; C 0.80 1.69 0.27; O 1.22 2.73 0.47; O 0.75 -2.10 -0.28; C 0.88 -2.89 0.67; C 0.63 -2.67 2.05; H 0.77 -3.50 2.73; C 0.28 -1.43 2.58; O 0.07 -0.32 2.02; C 0.13 -1.32 4.12; F -1.11 -0.89 4.42; F 1.01 -0.43 4.60; F 0.32 -2.48 4.75; C 1.39 -4.29 0.24; F 0.58 -4.81 -0.69; F 1.47 -5.16 1.26; F 2.62 -4.17 -0.29; Cl -3.28 1.14 -1.21; Si -2.48 0.28 0.46; H -2.23 1.31 1.48; H -1.57 -0.91 -0.01; Cl -3.90 -0.94 1.30"}]}], "rates": {"°C": [100, 200, 300, 400], "log10_rate_constant_cm3_per_molecule_and_s": {"ωB97M-V": [-22.1, -20.7, -19.8, -19.1], "PW6B95-D3(BJ)": [-22.7, -21.2, -20.1, -19.4], "PBE0-D3(BJ)": [-21.6, -20.3, -19.4, -18.8], "r²SCAN-D4": [-20.9, -19.8, -19.0, -18.4], "range": [1.8, 1.4, 1.1, 1.0]}, "ωB97M-V_log10_chance_per_collision": [-12.5, -11.2, -10.2, -9.6], "ωB97M-V_limited_at_300_°C_by": "a saddle", "ωB97M-V_tunnelling_factor_at_the_highest_saddle": [1.0, 1.0, 1.0, 1.0]}, "doubts": ["A single product has to lose its energy in collisions, so at a reactor's low pressure the rate can be far lower, or the product may fall apart in another way."], "run_times": ["search over shapes, conformers and spins, with the learned potential OrbMol-v2, 3 runs (5 to 24 atoms): 13 to 207 s each on 4 vCPUs (AMD EPYC, Intel Xeon).", "ωB97X-D3(BJ) relaxations and vibrations, and single points in four functionals, in PySCF, 2 runs (19 to 24 atoms): 2,607 to 12,029 s each on 32 vCPUs (AMD EPYC, Intel Xeon).", "ωB97X-D3(BJ) relaxations and vibrations, and single points in four functionals, in PySCF (5 atoms): 66 s on 4 vCPUs (AMD EPYC).", "search for a reaction's path, with the learned potential OrbMol-v2, 2 runs (24 atoms): 939 to 1,197 s each on 16 vCPUs (AMD EPYC).", "ωB97X-D3(BJ) saddle search and vibrations, and single points in four functionals, in PySCF (24 atoms): 7,308 s on 32 vCPUs (AMD EPYC)."]}